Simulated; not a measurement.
{"formula": "TiMo3", "space_group": "P2_1/m", "property": "plasma frequency and Fermi velocity", "method": {"name": "r²SCAN", "program": "The DFT code and BoltzTraP2 26.3.1", "known_error": "In our tests on 28 metals, its plasma frequencies missed the measured ones by 13% in the median and were mostly too high, most of all in the magnets Fe and FeSn, at 1.7 and 2.6 times the measured."}, "notes": ["BoltzTraP2 interpolated the bands from 3454 irreducible k-points. The sums over the Fermi surface are at 300 K, without spin–orbit coupling. The plasma frequency is Drude's, unscreened. All electrons are taken to have one mean free path λ, which isn't calculated. Correlations that make electrons heavier are left out."], "structure": {"cell": {"a": 5.271, "b": 4.436, "c": 5.419, "beta": 99.54}, "sites": [["Ti", "2e", 0.1227, 0.25, 0.1844], ["Mo", "2e", 0.1305, 0.25, 0.6859], ["Mo", "2e", 0.6136, 0.25, 0.9361], ["Mo", "2e", 0.6357, 0.25, 0.4413]], "relaxed_in": "r²SCAN", "starting_structure": "a guess, made by putting other elements into another crystal's structure, and relaxing or resizing it with learned potentials"}, "values": {"plasma_frequency_eV": 5.35, "rms_fermi_velocity_1e5_m_per_s": 5.53, "resistivity_times_mean_free_path_1e-16_ohm_m2": 10.1, "lowest_plasma_frequency_eV": 4.85, "highest_plasma_frequency_eV": 5.73, "resistivity_times_mean_free_path_along_best_axis_1e-16_ohm_m2": 8.67, "resistivity_times_mean_free_path_along_worst_axis_1e-16_ohm_m2": 12.7}, "ground_state": {"method": "r²SCAN", "program": "dft", "energy_above_hull_meV_per_atom": 4, "magnetic_order": "none"}, "notes_on_the_results": {"notes": ["The plasma frequency is 5.73 eV at 2° from the normal to the ab plane, 5.43 along b and 4.85 at 2° from a, with a root mean square of 5.35. On their own k-mesh, these sums have 0.56 states per eV and atom at the Fermi level.", "The resistivity times λ is 8.67 × 10⁻¹⁶ Ω m² at 3° from the normal to the ab plane, 9.85 along b and 12.7 at 3° from a, with a harmonic mean of 10.1."]}, "run_times": {"this_property": ["r²SCAN single point with band energies, 9 runs (8 atoms, 360 k-points): from 11 s (bands at 175 k-points) to 20 s (bands at 1,151 k-points) on 16 vCPUs (AMD EPYC), summing to 2.3 min.", "BoltzTraP2, band interpolation and Boltzmann transport, 3 runs (8 atoms): from 6 s (7 bands, 175 irreducible k-points) to 16 s (8 bands, 1,232 irreducible k-points) on 4 vCPUs (AMD EPYC), summing to 30 s.", "BoltzTraP2, band interpolation and Boltzmann transport (8 atoms, 8 bands, 3,454 irreducible k-points): 43 s on 32 vCPUs (AMD EPYC).", "Together these used 61 vCPU-minutes."]}}